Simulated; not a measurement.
{"material": "P-6m2 GaSe(0001) on C2/m AlNbO₄(20-1)", "family": "junctions of semiconductors and insulators", "design": {"substrate": "AlNbO4", "film": "GaSe", "fit": 1}, "method": "One abrupt interface between two stoichiometric slabs in vacuum, at 0 K, with the film strained to the substrate. Indices are on the axes of each space group's standard setting. Each crystal was relaxed beforehand in r²SCAN+rVV10 in VASP. The learned potential PET-MAD ranked its faces and endings, and with D3 chose the arrangement, and but for magnetic metals and some other magnets set the film's thinning and inner displacements and each slab's far face, which DFT holds as they are. r²SCAN+rVV10 in our DFT code (PAW, 480 eV, dipole correction) relaxed up to 6 Å on each side of the interface, and the same atoms of each slab alone, for up to three pairs of endings. The values are those of the pair with the highest work of separation less the cost of its two cuts, which is the potential's less what the bare slabs gain in DFT. Band edges are those of the unstrained bulk crystals in HSE06, plus any spin–orbit shift from r²SCAN in VASP, lined up by the atoms' potentials in each slab's middle, and followed to the interface along any field there.", "check_against_measurements": {"summary": "The valence offsets were compared with published measurements on 103 pairs, whatever face was measured, and the conduction offsets on 40, many of them derived from measured gaps. They were 0.91 and 0.93 eV off (root mean square). Half of the valence offsets were within 0.38 eV, but 19 missed by over 1 eV, and the worst by 3.9 eV. Sorted afterwards, those with a face that is said to be made neutral by a partly filled plane, or with a warning of a field, did no better than predicting no change, and those with a gap of over 6 eV were about 1.2 eV off. The work and the dipole are unchecked. About a fifth of the library was added after this comparison: most of its magnets, ordered alloys and semimetals, every crystal of over 24 atoms, and those with Pr, Nd or a noble gas.", "properties": {"valence offset": {"bar": "missed, with a mean error in a change of 0.92 eV, against a bar of 0.35 and 1.76 for predicting no change", "least_change_taken_as_resolved": "0.95 eV"}, "conduction offset": {"bar": "missed, with a mean error in a change of 0.70 eV, against a bar of 0.35 and 1.42 for predicting no change", "least_change_taken_as_resolved": "0.95 eV"}}}, "known_limit": "Our DFT code often warns that a k-mesh, which is shifted off Γ, lacks the crystal's symmetry. For 107 bulk crystals with that warning, the HSE06 gaps were within 0.1 eV of VASP's. Its effect on the slabs is untested.", "warnings": ["Nothing tests how far the two crystals would react in time, or whether this interface could be grown. Other faces, endings or oxygen contents can give very different values."], "caution": "Some of these results are doubtful; see the notes after them.", "substrate": {"formula": "AlNbO4", "space_group": "C2/m", "lattice_lengths_A": [12.107, 3.755, 6.469], "face": "(20-1)", "cells_in_the_ending": 1, "outer_planes_before_relaxing": "O, Nb at 0.6 Å, O₂ at 1.7 Å, AlO at 2.4 Å (the cut goes through a plane of Nb₂O, and leaves it partly filled, with Nb)", "on_the_relaxed_bare_face": "each element's outermost atom lies at a depth of 0.0 Å for O, 0.7 Å for Nb and 2.8 Å for Al", "hse06_gap_eV": 5.12, "r2scan_rvv10_gap_without_spin_orbit_coupling_eV": 4.04, "spin_orbit_coupling_included": true, "bare_ionisation_energy_eV": 7.09, "bare_electron_affinity_eV": 1.97}, "film": {"formula": "GaSe", "space_group": "P-6m2", "lattice_lengths_A": [3.76, 3.76, 16.028], "face": "(0001)", "cells_in_the_ending": 1, "outer_planes_before_relaxing": "Se, Ga at 1.2 Å", "on_the_relaxed_bare_face": "each element's outermost atom lies at a depth of 0.0 Å for Se and 1.2 Å for Ga", "note": "The lattice lengths are the unstrained crystal's, and the bare levels the strained film's.", "hse06_gap_eV": 1.78, "r2scan_rvv10_gap_without_spin_orbit_coupling_eV": 1.39, "spin_orbit_coupling_included": true, "bare_ionisation_energy_eV": 5.38, "bare_electron_affinity_eV": 3.6}, "fit": "7 cells of GaSe(0001) on 3 of AlNbO₄(20-1), with [1-210] along [010], in 83.2 Å² and 256 atoms; the film is strained by −0.1% and −2.8% in the plane and +1.1% along its normal", "values": {"valence_offset_eV": 1.51, "conduction_offset_eV": -1.82, "work_of_separation_J_per_m2": 0.18, "shortest_distance_across_A": 2.99, "interface_dipole_eV": -0.19, "alignment": "straddling (type I), with the lower conduction edge in GaSe and the higher valence edge in GaSe"}, "standard_errors": {"valence_offset_eV": 0.01, "conduction_offset_eV": 0.01}, "definitions": {"valence_offset_eV": "The film's valence edge less the substrate's.", "conduction_offset_eV": "The film's conduction edge less the substrate's.", "work_of_separation_J_per_m2": "The energy to part the interface into two relaxed slabs, with the film still strained.", "shortest_distance_across_A": "The shortest distance between an atom of the substrate and one of the film.", "interface_dipole_eV": "How far joining raises the film's levels against the substrate's, from where a common vacuum level puts them.", "standard_errors": "Rough allowances for tied endings, a field in a slab, charge in r²SCAN's bands or a semimetal's gap on the k-mesh. They aren't statistical, and leave out the method's own error."}, "search": ["the learned potential PET-MAD, with D3's dispersion, relaxed 32 placings of 2 pairs of endings, and has a work of separation of 0.18 J/m² for this one", "AlNbO₄ ends, before relaxing and in one cell of its face, in O, Nb at 0.6 Å, O₂ at 1.7 Å, AlO at 2.4 Å (the cut goes through a plane of Nb₂O, and leaves it partly filled, with Nb)", "GaSe ends, before relaxing and in one cell of its face, in Se, Ga at 1.2 Å"], "other_endings": ["in the same DFT with GaSe ending in another arrangement of the same planes, which ranks 0.00 J/m² behind: valence offset +1.50 eV, conduction offset −1.83 eV, dipole −0.19 eV and work of separation 0.18 J/m², with a bare ionisation energy of 5.40 eV for GaSe and Se–O nearest across (its joined cell's furthest atom, of O, moved 0.33 Å)", "another pair of endings ties with the first, in this ranking or in the potential's alone, so its values could have come first"], "bonding": "shortest distance across 2.99 Å (Se–O, the film's atom first); contacts within 1.17 times their covalent radii and 0.7 Å of both atoms' shortest: none", "structure": {"cell_A": [[3.755, 0.0, 0.0], [-1.877, 22.151, 0.0], [0.0, 0.0, 67.2]], "symbols": "O Nb O O O Al Al O O O O Nb Nb O O O O Al Al O O O O Nb Nb O O O O Al Al O O O O Nb Nb O O O O Al Al O O O Nb O O Nb O O O Al Al O O O O Nb Nb O O O O Al Al O O O O Nb Nb O O O O Al Al O O O O Nb Nb O O O O Al Al O O O Nb O O Nb O O O Al Al O O O O Nb Nb O O O O Al Al O O O O Nb Nb O O O O Al Al O O O O Nb Nb O O O O Al Al O O O Nb O Se Ga Ga Se Se Ga Ga Se Se Ga Ga Se Se Ga Ga Se Se Ga Ga Se Se Ga Ga Se Se Ga Ga Se Se Ga Ga Se Se Ga Ga Se Se Ga Ga Se Se Ga Ga Se Se Ga Ga Se Se Ga Ga Se Se Ga Ga Se Se Ga Ga Se Se Ga Ga Se Se Ga Ga Se Se Ga Ga Se Se Ga Ga Se Se Ga Ga Se Se Ga Ga Se Se Ga Ga Se Se Ga Ga Se Se Ga Ga Se Se Ga Ga Se Se Ga Ga Se Se Ga Ga Se Se Ga Ga Se", "substrate_atoms": 144, "positions_from_the_learned_potential_A": [[0.0, 19.88, 7.08], [1.88, 19.81, 7.8], [1.88, 18.26, 8.7], [1.87, 21.14, 8.97], [0.0, 16.44, 9.63], [1.88, 16.84, 9.85], [0.0, 14.82, 10.53], [1.88, 15.14, 10.73], [1.88, 17.71, 11.44], [1.88, 20.6, 11.49], [-0.0, 15.74, 12.32], [1.88, 19.19, 12.58], [1.88, 15.84, 12.87], [-0.0, 19.27, 13.14], [-0.0, 21.81, 13.97], [1.88, 17.32, 14.0], [1.88, 19.83, 14.67], [0.0, 20.2, 14.85], [1.88, 18.13, 15.66], [-0.0, 18.5, 15.83], [0.0, 21.0, 16.51], [1.88, 16.52, 16.53], [1.88, 19.06, 17.36], [1.88, 15.11, 17.64], [0.0, 19.18, 17.92], [-0.0, 15.23, 18.19], [0.0, 17.76, 19.02], [-0.0, 20.66, 19.05], [1.88, 15.78, 19.72], [0.0, 16.15, 19.9], [-0.0, 21.47, 20.71], [1.88, 21.84, 20.88], [0.0, 16.96, 21.55], [0.0, 19.86, 21.58], [1.88, 15.01, 22.41], [0.02, 18.45, 22.68], [-0.0, 15.1, 22.97], [1.9, 18.54, 23.23], [1.9, 21.07, 24.06], [0.02, 16.58, 24.11], [0.03, 19.14, 24.82], [1.91, 19.47, 25.02], [0.04, 17.45, 25.7], [1.92, 17.85, 25.92], [1.87, 20.53, 26.59], [0.12, 16.03, 26.85], [1.86, 21.87, 27.75], [-0.02, 21.8, 28.42], [0.0, 5.11, 7.08], [1.88, 5.04, 7.8], [1.88, 3.5, 8.7], [1.87, 6.37, 8.97], [0.0, 1.67, 9.63], [1.88, 2.07, 9.85], [0.0, 0.05, 10.53], [1.88, 0.38, 10.73], [1.88, 2.94, 11.44], [1.88, 5.83, 11.49], [-0.0, 0.97, 12.32], [1.88, 4.42, 12.58], [1.88, 1.07, 12.87], [-0.0, 4.5, 13.14], [0.0, 7.04, 13.97], [1.88, 2.56, 14.0], [1.88, 5.06, 14.67], [0.0, 5.43, 14.85], [1.88, 3.36, 15.66], [0.0, 3.73, 15.83], [-0.0, 6.24, 16.51], [1.88, 1.75, 16.53], [1.88, 4.29, 17.36], [1.88, 0.34, 17.64], [0.0, 4.41, 17.92], [0.0, 0.46, 18.19], [-0.0, 3.0, 19.02], [0.0, 5.9, 19.05], [1.88, 1.02, 19.72], [0.0, 1.39, 19.9], [-0.0, 6.7, 20.71], [1.88, 7.07, 20.88], [0.0, 2.19, 21.55], [-0.0, 5.09, 21.58], [1.88, 0.25, 22.41], [-0.02, 3.68, 22.68], [0.0, 0.33, 22.97], [1.86, 3.77, 23.23], [1.87, 6.29, 24.05], [-0.02, 1.81, 24.11], [-0.03, 4.37, 24.81], [1.85, 4.69, 25.01], [-0.02, 2.68, 25.7], [1.85, 3.08, 25.92], [1.74, 5.76, 26.56], [-0.02, 1.26, 26.85], [1.71, 7.08, 27.75], [-0.19, 6.96, 28.4], [1.88, 12.5, 7.08], [0.0, 12.42, 7.8], [0.0, 10.88, 8.7], [-0.0, 13.75, 8.97], [1.88, 9.05, 9.63], [-0.0, 9.46, 9.85], [1.88, 7.44, 10.53], [0.0, 7.76, 10.73], [-0.0, 10.32, 11.44], [-0.0, 13.22, 11.49], [1.88, 8.36, 12.32], [0.0, 11.8, 12.58], [-0.0, 8.45, 12.87], [1.88, 11.89, 13.14], [1.88, 14.42, 13.97], [-0.0, 9.94, 14.0], [-0.0, 12.45, 14.67], [1.88, 12.81, 14.85], [-0.0, 10.75, 15.66], [1.88, 11.12, 15.83], [1.88, 13.62, 16.51], [-0.0, 9.14, 16.53], [-0.0, 11.67, 17.36], [-0.0, 7.73, 17.64], [1.88, 11.79, 17.92], [1.88, 7.84, 18.19], [1.88, 10.38, 19.02], [1.88, 13.28, 19.05], [-0.0, 8.4, 19.72], [1.88, 8.77, 19.9], [1.88, 14.09, 20.71], [-0.0, 14.45, 20.88], [1.88, 9.58, 21.55], [1.88, 12.48, 21.58], [-0.0, 7.63, 22.41], [1.88, 11.06, 22.68], [1.87, 7.72, 22.97], [-0.0, 11.16, 23.23], [-0.01, 13.68, 24.07], [1.87, 9.19, 24.12], [1.87, 11.75, 24.82], [0.0, 12.08, 25.03], [1.86, 10.05, 25.71], [-0.02, 10.46, 25.93], [0.14, 13.15, 26.59], [1.78, 8.64, 26.87], [0.18, 14.48, 27.75], [2.08, 14.43, 28.41], [0.9, 3.46, 60.12], [0.9, 5.59, 58.93], [0.9, 5.59, 56.5], [0.9, 3.46, 55.31], [2.79, 4.51, 52.01], [0.91, 3.47, 50.83], [0.9, 3.47, 48.39], [2.78, 4.5, 47.21], [0.91, 3.46, 43.91], [0.91, 5.59, 42.73], [0.9, 5.59, 40.3], [0.9, 3.46, 39.12], [2.79, 4.51, 35.81], [0.91, 3.47, 34.62], [0.9, 3.49, 32.18], [2.79, 4.52, 30.98], [2.78, 6.63, 60.12], [2.78, 8.75, 58.93], [2.78, 8.75, 56.5], [2.78, 6.62, 55.31], [0.91, 7.67, 52.01], [2.79, 6.63, 50.83], [2.78, 6.63, 48.39], [0.9, 7.67, 47.21], [2.79, 6.63, 43.91], [2.79, 8.76, 42.73], [2.78, 8.75, 40.3], [2.78, 6.62, 39.12], [0.91, 7.67, 35.81], [2.8, 6.63, 34.64], [2.87, 6.62, 32.21], [1.02, 7.69, 31.06], [0.9, 9.79, 60.12], [0.9, 11.92, 58.93], [0.9, 11.92, 56.5], [0.9, 9.79, 55.31], [2.79, 10.83, 52.01], [0.91, 9.8, 50.83], [0.9, 9.8, 48.39], [2.78, 10.83, 47.21], [0.91, 9.79, 43.91], [0.91, 11.92, 42.73], [0.9, 11.92, 40.3], [0.9, 9.79, 39.12], [2.79, 10.83, 35.81], [0.91, 9.8, 34.63], [0.93, 9.84, 32.19], [2.79, 10.84, 30.97], [-0.97, 12.95, 60.12], [-0.97, 15.08, 58.93], [-0.97, 15.08, 56.5], [-0.97, 12.95, 55.31], [0.91, 14.0, 52.01], [-0.97, 12.96, 50.83], [-0.97, 12.96, 48.39], [0.9, 14.0, 47.21], [-0.97, 12.96, 43.91], [-0.97, 15.08, 42.73], [-0.97, 15.08, 40.3], [-0.97, 12.95, 39.12], [0.91, 14.0, 35.81], [-0.98, 12.96, 34.63], [-1.06, 12.93, 32.2], [0.79, 14.0, 31.06], [0.9, 16.12, 60.12], [0.9, 18.25, 58.93], [0.9, 18.25, 56.5], [0.9, 16.12, 55.31], [-0.97, 17.16, 52.01], [0.91, 16.13, 50.83], [0.9, 16.13, 48.39], [-0.97, 17.16, 47.21], [0.91, 16.12, 43.91], [0.91, 18.25, 42.73], [0.9, 18.25, 40.3], [0.9, 16.12, 39.12], [-0.97, 17.16, 35.81], [0.91, 16.13, 34.63], [0.88, 16.15, 32.19], [-0.99, 17.16, 30.98], [-0.97, 19.28, 60.12], [-0.97, 21.41, 58.93], [-0.97, 21.41, 56.5], [-0.97, 19.28, 55.31], [0.91, 20.33, 52.01], [-0.97, 19.29, 50.83], [-0.97, 19.29, 48.39], [0.9, 20.33, 47.21], [-0.97, 19.29, 43.91], [-0.97, 21.41, 42.73], [-0.97, 21.41, 40.3], [-0.97, 19.28, 39.12], [0.91, 20.33, 35.81], [-0.96, 19.29, 34.63], [-0.94, 19.27, 32.19], [0.96, 20.32, 31.02], [2.78, 0.3, 60.12], [2.78, 2.43, 58.93], [2.78, 2.42, 56.5], [2.78, 0.3, 55.31], [0.91, 1.34, 52.01], [2.79, 0.31, 50.83], [2.78, 0.3, 48.39], [0.9, 1.34, 47.21], [2.79, 0.3, 43.91], [2.79, 2.43, 42.73], [2.78, 2.42, 40.3], [2.78, 0.3, 39.12], [0.91, 1.34, 35.81], [2.78, 0.3, 34.63], [2.77, 0.31, 32.19], [0.88, 1.35, 31.01]], "relaxed_positions_A": [[0.0, 19.88, 7.08], [1.88, 19.81, 7.8], [1.88, 18.26, 8.7], [1.87, 21.14, 8.97], [0.0, 16.44, 9.63], [1.88, 16.84, 9.85], [0.0, 14.82, 10.53], [1.88, 15.14, 10.73], [1.88, 17.71, 11.44], [1.88, 20.6, 11.49], [-0.0, 15.74, 12.32], [1.88, 19.19, 12.58], [1.88, 15.84, 12.87], [-0.0, 19.27, 13.14], [0.0, 21.81, 13.97], [1.88, 17.32, 14.0], [1.88, 19.83, 14.67], [0.0, 20.2, 14.85], [1.88, 18.13, 15.66], [0.0, 18.5, 15.83], [0.0, 21.0, 16.51], [1.88, 16.52, 16.53], [1.88, 19.06, 17.36], [1.88, 15.11, 17.64], [0.0, 19.18, 17.92], [0.0, 15.23, 18.19], [0.0, 17.76, 19.02], [0.0, 20.66, 19.05], [1.88, 15.78, 19.72], [0.0, 16.15, 19.9], [0.0, 21.47, 20.71], [1.88, 21.84, 20.88], [0.0, 16.96, 21.55], [0.0, 19.86, 21.58], [1.88, 15.01, 22.41], [0.02, 18.45, 22.69], [-0.0, 15.11, 22.96], [1.9, 18.55, 23.23], [1.89, 21.07, 24.05], [0.02, 16.59, 24.11], [0.03, 19.15, 24.81], [1.9, 19.48, 25.01], [0.04, 17.46, 25.7], [1.92, 17.87, 25.92], [1.87, 20.55, 26.57], [0.12, 16.04, 26.85], [1.86, 21.87, 27.74], [-0.03, 21.8, 28.42], [0.0, 5.11, 7.08], [1.88, 5.04, 7.8], [1.88, 3.5, 8.7], [1.87, 6.37, 8.97], [0.0, 1.67, 9.63], [1.88, 2.07, 9.85], [0.0, 0.05, 10.53], [1.88, 0.38, 10.73], [1.88, 2.94, 11.44], [1.88, 5.83, 11.49], [-0.0, 0.97, 12.32], [1.88, 4.42, 12.58], [1.88, 1.07, 12.87], [-0.0, 4.5, 13.14], [0.0, 7.04, 13.97], [1.88, 2.56, 14.0], [1.88, 5.06, 14.67], [0.0, 5.43, 14.85], [1.88, 3.36, 15.66], [0.0, 3.73, 15.83], [0.0, 6.24, 16.51], [1.88, 1.75, 16.53], [1.88, 4.29, 17.36], [1.88, 0.34, 17.64], [0.0, 4.41, 17.92], [0.0, 0.46, 18.19], [0.0, 3.0, 19.02], [0.0, 5.9, 19.05], [1.88, 1.02, 19.72], [0.0, 1.39, 19.9], [0.0, 6.7, 20.71], [1.88, 7.07, 20.88], [0.0, 2.19, 21.55], [0.0, 5.09, 21.58], [1.88, 0.24, 22.41], [-0.02, 3.68, 22.68], [0.0, 0.34, 22.96], [1.86, 3.78, 23.23], [1.87, 6.3, 24.04], [-0.01, 1.82, 24.11], [-0.03, 4.38, 24.8], [1.85, 4.7, 25.0], [-0.02, 2.69, 25.7], [1.85, 3.09, 25.92], [1.74, 5.77, 26.55], [-0.02, 1.27, 26.86], [1.72, 7.08, 27.74], [-0.19, 6.96, 28.4], [1.88, 12.5, 7.08], [0.0, 12.42, 7.8], [0.0, 10.88, 8.7], [-0.0, 13.75, 8.97], [1.88, 9.05, 9.63], [-0.0, 9.46, 9.85], [1.88, 7.44, 10.53], [0.0, 7.76, 10.73], [-0.0, 10.32, 11.44], [-0.0, 13.22, 11.49], [1.88, 8.36, 12.32], [0.0, 11.8, 12.58], [-0.0, 8.45, 12.87], [1.88, 11.89, 13.14], [1.88, 14.42, 13.97], [0.0, 9.94, 14.0], [0.0, 12.45, 14.67], [1.88, 12.81, 14.85], [0.0, 10.75, 15.66], [1.88, 11.12, 15.83], [1.88, 13.62, 16.51], [0.0, 9.14, 16.53], [0.0, 11.67, 17.36], [0.0, 7.73, 17.64], [1.88, 11.79, 17.92], [1.88, 7.84, 18.19], [1.88, 10.38, 19.02], [1.88, 13.28, 19.05], [0.0, 8.4, 19.72], [1.88, 8.77, 19.9], [1.88, 14.09, 20.71], [0.0, 14.45, 20.88], [1.88, 9.58, 21.55], [1.88, 12.48, 21.58], [-0.0, 7.63, 22.41], [1.88, 11.07, 22.69], [1.88, 7.73, 22.96], [-0.0, 11.17, 23.23], [-0.01, 13.69, 24.06], [1.87, 9.2, 24.12], [1.87, 11.76, 24.81], [0.0, 12.09, 25.02], [1.86, 10.06, 25.71], [-0.02, 10.48, 25.93], [0.13, 13.15, 26.58], [1.78, 8.65, 26.87], [0.17, 14.49, 27.74], [2.08, 14.44, 28.41], [0.91, 3.46, 60.12], [0.91, 5.59, 58.93], [0.91, 5.59, 56.5], [0.91, 3.46, 55.32], [2.79, 4.51, 52.01], [0.91, 3.47, 50.83], [0.91, 3.47, 48.4], [2.78, 4.5, 47.21], [0.91, 3.46, 43.91], [0.91, 5.59, 42.73], [0.91, 5.59, 40.3], [0.91, 3.46, 39.12], [2.79, 4.51, 35.81], [0.91, 3.47, 34.62], [0.91, 3.49, 32.19], [2.79, 4.52, 30.99], [2.78, 6.63, 60.12], [2.78, 8.75, 58.93], [2.78, 8.75, 56.5], [2.78, 6.62, 55.32], [0.91, 7.67, 52.01], [2.79, 6.63, 50.83], [2.78, 6.63, 48.4], [0.91, 7.67, 47.21], [2.79, 6.63, 43.91], [2.79, 8.76, 42.73], [2.78, 8.75, 40.3], [2.78, 6.62, 39.12], [0.91, 7.67, 35.81], [2.8, 6.63, 34.64], [2.87, 6.62, 32.21], [1.01, 7.69, 31.07], [0.91, 9.79, 60.12], [0.91, 11.92, 58.93], [0.91, 11.92, 56.5], [0.91, 9.79, 55.32], [2.79, 10.83, 52.01], [0.91, 9.8, 50.83], [0.91, 9.8, 48.4], [2.78, 10.83, 47.21], [0.91, 9.79, 43.91], [0.91, 11.92, 42.73], [0.91, 11.92, 40.3], [0.91, 9.79, 39.12], [2.79, 10.83, 35.81], [0.91, 9.8, 34.63], [0.93, 9.84, 32.2], [2.8, 10.84, 30.99], [-0.97, 12.95, 60.12], [-0.97, 15.08, 58.93], [-0.97, 15.08, 56.5], [-0.97, 12.95, 55.32], [0.91, 14.0, 52.01], [-0.97, 12.96, 50.83], [-0.97, 12.96, 48.4], [0.91, 14.0, 47.21], [-0.97, 12.96, 43.91], [-0.97, 15.08, 42.73], [-0.97, 15.08, 40.3], [-0.97, 12.95, 39.12], [0.91, 14.0, 35.81], [-0.98, 12.96, 34.64], [-1.05, 12.94, 32.22], [0.8, 13.99, 31.07], [0.91, 16.12, 60.12], [0.91, 18.25, 58.93], [0.91, 18.25, 56.5], [0.91, 16.12, 55.32], [-0.97, 17.16, 52.01], [0.91, 16.13, 50.83], [0.91, 16.13, 48.4], [-0.97, 17.16, 47.21], [0.91, 16.12, 43.91], [0.91, 18.25, 42.73], [0.91, 18.25, 40.3], [0.91, 16.12, 39.12], [-0.97, 17.16, 35.81], [0.91, 16.13, 34.63], [0.88, 16.15, 32.2], [-0.99, 17.16, 30.99], [-0.97, 19.28, 60.12], [-0.97, 21.41, 58.93], [-0.97, 21.41, 56.5], [-0.97, 19.28, 55.32], [0.91, 20.33, 52.01], [-0.97, 19.29, 50.83], [-0.97, 19.29, 48.4], [0.91, 20.33, 47.21], [-0.97, 19.29, 43.91], [-0.97, 21.41, 42.73], [-0.97, 21.41, 40.3], [-0.97, 19.28, 39.12], [0.91, 20.33, 35.81], [-0.96, 19.29, 34.63], [-0.94, 19.27, 32.2], [0.95, 20.31, 31.03], [2.78, 0.3, 60.12], [2.78, 2.43, 58.93], [2.78, 2.42, 56.5], [2.78, 0.3, 55.32], [0.91, 1.34, 52.01], [2.79, 0.31, 50.83], [2.78, 0.3, 48.4], [0.91, 1.34, 47.21], [2.79, 0.3, 43.91], [2.79, 2.43, 42.73], [2.78, 2.42, 40.3], [2.78, 0.3, 39.12], [0.91, 1.34, 35.81], [2.78, 0.31, 34.63], [2.77, 0.31, 32.19], [0.89, 1.35, 31.02]], "largest_force_eV_per_A": 0.035}, "notes_on_the_results": {"warnings": ["AlNbO₄'s bare levels, and so the dipole, are those of its partly filled plane, and may be far from a real surface's. So may the line-up, where the crystals hardly bond."]}, "run_times": ["structure search with the learned potential PET-MAD and D3 (256 atoms): 741 s on 16 vCPUs (AMD EPYC).", "r²SCAN+rVV10 potentials and edges of a bulk crystal in our DFT code, 2 runs (8 to 12 atoms): 5 to 6 s each on 16 vCPUs (AMD EPYC).", "HSE06 band edges of a bulk crystal in our DFT code, 2 runs (8 to 12 atoms): 9 to 10 s each on 16 vCPUs (AMD EPYC).", "r²SCAN+rVV10 relaxation of a slab in our DFT code, 2 runs (256 atoms): 591 to 872 s each on 60 vCPUs (Intel Xeon).", "r²SCAN+rVV10 single point of a slab in our DFT code, 2 runs (256 atoms): 390 to 612 s each on 60 vCPUs (Intel Xeon).", "r²SCAN+rVV10 relaxation of a slab in our DFT code, 3 runs (112 to 144 atoms): 207 to 304 s each on 16 vCPUs (AMD EPYC, Intel Xeon).", "r²SCAN+rVV10 single point of a slab in our DFT code, 3 runs (112 to 144 atoms): 114 to 339 s each on 16 vCPUs (AMD EPYC, Intel Xeon)."]}